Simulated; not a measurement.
{"series": "Pairs of Cl on a site of O with a defect on a site of O in monoclinic ZrO2, at the charge 0", "what_changes": "the partner", "about": "These values are gathered from the members' own records, and the series may have further members that aren't given here. A pair of members is compared in the methods that have both. The methods disagree on it if two put it in opposite orders, each by more than any stated margin, and it's otherwise too close to tell if one is within that margin. Signs are counted likewise. A percentage is null where the mean size is within the margin. Agreement between methods doesn't show that they're right.", "quantities": [{"quantity": "the relaxation volume, in Å³", "methods_and_checks": ["Plane-wave PAW DFT, from supercells' stresses, with each method on its own lattice. Against measurements, and as a share of their mean size, HSE06 missed the volumes of 12 dopants in Si, Ge, GaAs and diamond by 20% on average, the pressure shifts of 16 levels in Si, Ge, GaAs and InP by 19%, and the traceless dipoles of 6 defects in Si and diamond by 26%, with every clear sign right. Most of those levels' shifts are largely the band's own. No other host was checked, and so no oxide or nitride."], "members": [{"member": "F on a site of O", "HSE06": 6.2, "DD-r²SCAN": 5.0, "r²SCAN": 5.7}, {"member": "N on a site of O", "HSE06": 6.1, "DD-r²SCAN": 4.3, "r²SCAN": 4.6}], "agreement": {"margin": 0.7, "all methods": {"on_each_member's_sign": {"agree": 2, "disagree": 0}, "on_each_pair's_order": {"agree": 0, "disagree": 0, "too_close_to_tell": 1}}, "DD-r²SCAN against HSE06": {"on_each_member's_sign": {"agree": 2, "disagree": 0}, "on_each_pair's_order": {"agree": 0, "disagree": 0, "too_close_to_tell": 1}, "mean_difference": -1.5, "mean_absolute_difference_as_percent_of_the_mean_size": 24.4, "mean_absolute_difference_in_changes_between_members_as_percent_of_their_mean_size": null}, "r²SCAN against HSE06": {"on_each_member's_sign": {"agree": 2, "disagree": 0}, "on_each_pair's_order": {"agree": 0, "disagree": 0, "too_close_to_tell": 1}, "mean_difference": -1.0, "mean_absolute_difference_as_percent_of_the_mean_size": 16.3, "mean_absolute_difference_in_changes_between_members_as_percent_of_their_mean_size": null}}}]}